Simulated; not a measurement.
{"series": "Pairs of Ti on a site of Si with a defect between the sites in 4H-SiC, at the charge 0", "what_changes": "the partner", "about": "These values are gathered from the members' own records, and the series may have further members that aren't given here. A pair of members is compared in the methods that have both. The methods disagree on it if two put it in opposite orders, each by more than any stated margin, and it's otherwise too close to tell if one is within that margin. Signs are counted likewise. A percentage is null where the mean size is within the margin. Agreement between methods doesn't show that they're right.", "quantities": [{"quantity": "the relaxation volume, in Å³", "methods_and_checks": ["Plane-wave PAW DFT, from supercells' stresses, with each method on its own lattice. Against measurements, and as a share of their mean size, HSE06 missed the volumes of 12 dopants in Si, Ge, GaAs and diamond by 20% on average, the pressure shifts of 16 levels in Si, Ge, GaAs and InP by 19%, and the traceless dipoles of 6 defects in Si and diamond by 26%, with every clear sign right. Most of those levels' shifts are largely the band's own. No other host was checked, and so no oxide or nitride."], "members": [{"member": "an interstitial C", "HSE06": 15.1, "DD-r²SCAN": 15.4, "r²SCAN": 15.5}, {"member": "an interstitial N", "HSE06": 14.7, "DD-r²SCAN": 14.8, "r²SCAN": 15.0}, {"member": "an interstitial O", "HSE06": 14.8, "DD-r²SCAN": 14.9, "r²SCAN": 15.1}], "agreement": {"margin": 0.7, "all methods": {"on_each_member's_sign": {"agree": 3, "disagree": 0}, "on_each_pair's_order": {"agree": 0, "disagree": 0, "too_close_to_tell": 3}}, "DD-r²SCAN against HSE06": {"on_each_member's_sign": {"agree": 3, "disagree": 0}, "on_each_pair's_order": {"agree": 0, "disagree": 0, "too_close_to_tell": 3}, "mean_difference": 0.167, "mean_absolute_difference_as_percent_of_the_mean_size": 1.1, "mean_absolute_difference_in_changes_between_members_as_percent_of_their_mean_size": null}, "r²SCAN against HSE06": {"on_each_member's_sign": {"agree": 3, "disagree": 0}, "on_each_pair's_order": {"agree": 0, "disagree": 0, "too_close_to_tell": 3}, "mean_difference": 0.333, "mean_absolute_difference_as_percent_of_the_mean_size": 2.2, "mean_absolute_difference_in_changes_between_members_as_percent_of_their_mean_size": null}}}]}